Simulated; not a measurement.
{"series": "Adsorption of the methylaluminium chlorides on fluorinated bixbyite Y₂O₃(111), with 3.1 bridging F per nm², beyond DFT", "what_changes": "the number of Cl", "about": "These values are gathered from the members' own records, and the series may have further members that aren't given here. A pair of members is compared in the methods that have both. The methods disagree on it if two put it in opposite orders, each by more than any stated margin, and it's otherwise too close to tell if one is within that margin. Signs are counted likewise. A percentage is null where the mean size is within the margin. Agreement between methods doesn't show that they're right.", "quantities": [{"quantity": "adsorption energy, in eV", "methods_and_checks": ["Plane-wave PAW DFT, with one adsorbate in a periodic slab's cell. A learned potential proposed the poses, r²SCAN+rVV10 relaxed the best, and the other functionals took its lowest structure, which they relaxed again on metals and left as it was elsewhere, so another form may be lower in them. Each value is for the lowest structure found in which the adsorbate stays whole, counted from the clean slab and the free adsorbate, and is negative for binding. A member that reacted in every start, or in effect in its lowest structure, is missing. Reactions weren't searched for and no barrier was calculated, so a member with no remark on a lower product may be only metastable too. Members can also differ in their cell, as each one's coverage shows, and unlike surfaces in their slab's thickness and in how fully they're ended. The methods beyond DFT are single points on r²SCAN+rVV10's structures. The RPA takes the whole slab and PBEsol's orbitals, and rSE adds renormalised single excitations. A CCSD(T)-corrected value is RPA+rSE's on the slab, or failing that r²SCAN+rVV10's, plus CCSD(T)'s difference from it on a capped cluster."], "members": [{"member": "AlMe3", "note": "0.5 per nm²; Al bonded to the surface's O at 1.82 Å; counted from the monomer, though its vapour can be largely dimers; in r²SCAN+rVV10 its class is unchecked against measurements; in RPA+rSE its class is unchecked against measurements", "RPA+rSE": -2.43, "RPA": -2.27, "r²SCAN+rVV10": -2.56, "rev-vdW-DF2": -2.16, "RPBE-D3": -2.03, "HSE06-D3": -2.71, "ωB97M-V": -2.57}, {"member": "AlMe2Cl", "note": "0.5 per nm²; Cl bonded to the surface's Y at 2.80 Å; counted from the monomer, though its vapour can be largely dimers; in r²SCAN+rVV10 its class is unchecked against measurements; in RPA+rSE its class is unchecked against measurements", "RPA+rSE": -2.89, "RPA": -2.77, "r²SCAN+rVV10": -3.03, "rev-vdW-DF2": -2.64, "RPBE-D3": -2.5, "HSE06-D3": -3.2, "ωB97M-V": -3.07}, {"member": "AlCl3", "note": "0.5 per nm²; Al bonded to the surface's O at 1.74 Å; counted from the monomer, though its vapour can be largely dimers; in r²SCAN+rVV10 its class is unchecked against measurements; in RPA+rSE its class is unchecked against measurements", "RPA+rSE": -3.46, "RPA": -3.36, "r²SCAN+rVV10": -3.61, "rev-vdW-DF2": -3.18, "RPBE-D3": -2.97, "HSE06-D3": -3.81, "ωB97M-V": -3.66}], "agreement": {"margin": 0.05, "all methods": {"on_each_member's_sign": {"agree": 3, "disagree": 0}, "on_each_pair's_order": {"agree": 3, "disagree": 0}}, "RPA against RPA+rSE": {"on_each_member's_sign": {"agree": 3, "disagree": 0}, "on_each_pair's_order": {"agree": 3, "disagree": 0}, "mean_difference": 0.127, "mean_absolute_difference_as_percent_of_the_mean_size": 4.3, "mean_absolute_difference_in_changes_between_members_as_percent_of_their_mean_size": 5.8}, "r²SCAN+rVV10 against RPA+rSE": {"on_each_member's_sign": {"agree": 3, "disagree": 0}, "on_each_pair's_order": {"agree": 3, "disagree": 0}, "mean_difference": -0.14, "mean_absolute_difference_as_percent_of_the_mean_size": 4.8, "mean_absolute_difference_in_changes_between_members_as_percent_of_their_mean_size": 1.9}, "rev-vdW-DF2 against RPA+rSE": {"on_each_member's_sign": {"agree": 3, "disagree": 0}, "on_each_pair's_order": {"agree": 3, "disagree": 0}, "mean_difference": 0.267, "mean_absolute_difference_as_percent_of_the_mean_size": 9.1, "mean_absolute_difference_in_changes_between_members_as_percent_of_their_mean_size": 2.9}, "RPBE-D3 against RPA+rSE": {"on_each_member's_sign": {"agree": 3, "disagree": 0}, "on_each_pair's_order": {"agree": 3, "disagree": 0}, "mean_difference": 0.427, "mean_absolute_difference_as_percent_of_the_mean_size": 14.6, "mean_absolute_difference_in_changes_between_members_as_percent_of_their_mean_size": 9.7}, "HSE06-D3 against RPA+rSE": {"on_each_member's_sign": {"agree": 3, "disagree": 0}, "on_each_pair's_order": {"agree": 3, "disagree": 0}, "mean_difference": -0.313, "mean_absolute_difference_as_percent_of_the_mean_size": 10.7, "mean_absolute_difference_in_changes_between_members_as_percent_of_their_mean_size": 6.8}, "ωB97M-V against RPA+rSE": {"on_each_member's_sign": {"agree": 3, "disagree": 0}, "on_each_pair's_order": {"agree": 3, "disagree": 0}, "mean_difference": -0.173, "mean_absolute_difference_as_percent_of_the_mean_size": 5.9, "mean_absolute_difference_in_changes_between_members_as_percent_of_their_mean_size": 5.8}}}]}